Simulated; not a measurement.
{"series": "Thermal ALD on tetragonal WSi₂(112) with Si2H6", "what_changes": "the metal's precursor", "about": "These values are gathered from the members' own records, and the series may have further members that aren't given here. A pair of members is compared in the methods that have both. The methods disagree on it if two put it in opposite orders, each by more than any stated margin, and it's otherwise too close to tell if one is within that margin. Signs are counted likewise. A percentage is null where the mean size is within the margin. Agreement between methods doesn't show that they're right.", "quantities": [{"quantity": "the lowest temperature at which the film grows, limited or not, in K", "methods_and_checks": ["Our own mean-field simulations of thermal ALD on one face of the film, every 25 °C from 50 to 650 °C, with rate constants from plane-wave DFT: rev-vdW-DF2's structures and vibrations, and each functional's single points. The model has only the film's own surface and buries free carbon only where a quantity says so, so it can miss the decomposition that ends a real window. It assumes that by-products never return, so that an uphill cycle can run, that a dose of Si or B limits itself, and that just one layer of a compound film can react in a cycle, and mixes freely. It also assumes that H and a co-reactant's own species don't crowd the precursor's, though in DFT's layers they do. Many windows rest on that, so a note gives rev-vdW-DF2's value with shared crowding where it differs. Each cycle has its own list of steps, whose choice can change a carbon-bearing precursor's growth hundreds of times, and decide whether there is any. A full layer can jam, since a step's products need their whole size in it, which can give a false lack of growth. Growth can be very sensitive to those sizes: making one residue 7% smaller cut one cycle's a hundredfold, and giving fragments that differ only in H their own sizes, in place of one, moved some onsets by over 200 K, in several functionals alike. Growth counts as the film's where it's near its composition, the precursor doesn't go on depositing with its residues, and no one foreign solid stays favoured, with over one atom a nm² of its foreign elements on the face, through all the doses (in unlimited growth, the precursor's) of the last cycle, or of most of the last ones where they swing. One usually is after some dose, so a real film may be impure. Growth doesn't count as self-limited where a longer dose of the precursor, or of a co-reactant with Al or Zn, was found to raise the deposit steeply, to several layers. All four functionals put every checked deposition from a halide, a carbonyl or RuO4 too far uphill, by about half of its enthalpy's mean size, so a lack of growth, or etching, may be false even where they agree. This model missed our pass mark against published processes (70% of each outcome right, and temperatures within 50 K, better than guessing their median and 75% in order). So did an earlier version, whose cases guided its changes. It ran at its own doses, on flat faces, and is fitted to no case, but wasn't built blind to any. Growth counted, self-limited or not, at any temperature that the paper tried, unless one foreign solid stayed favoured. The figures are rev-vdW-DF2's. Its new cases are too few for a pass. Of 6 processes that grew the metal, it grew it in 3, but all of those are just old cases with one more dose. In 6 that grew an oxide or a nitride, it grew no metal, but nothing else either. For 7 precursors, its temperatures of decomposition were a mean 219 K from the published ones (42% of the absolute temperature; +162 K with its sign), or 120 K (23%; +40 K) if their carbon can become graphite, against 85 K for guessing their median. Many of the published ones are only upper bounds, and one is disputed. On the old cases, which are no test of the changes, it grew the metal in 19 of the 24 that did (RPBE in 4, and rev-vdW-DF2 in 2 if every adsorbate crowds every other), and wrongly in 3 of the 11 that didn't. It was off by 78 K (16%; +58 K) in 18 lowest reported temperatures of growth, against 47 K for guessing, and by 267 K (50%; +255 K) in 8 of decomposition, or 126 K (24%; +37 K) with graphite, against 86 K. Temperatures outside 50 to 650 °C count as those ends, and without graphite 9 of the 15 precursors didn't decompose below 650 °C. Most of the processes that grew the metal burn the ligands of Ru, Rh or Ir, and none confirms the model's growth from a chloride, or of a silicide or an aluminide. The model also missed our pass mark on published processes for Co, Cu, Ni, Pt, W and four nitrides, with no silicide or aluminide among them. They were listed beforehand, but the model was then changed after runs on closely related cycles, and a few weren't calculated. In rev-vdW-DF2 it grew the metal in 13 of 15 that did (7 if every adsorbate crowds every other, and 4 in RPBE), though two of those were only a Cu precursor's own decomposition. The count stayed at 13 until more of nitrogen's steps were added, which made it 14, but that came after these results had been seen, so the gain is no test. It grew the metal in just 2 of 12 more that had been set aside as poorer tests. It grew a conducting nitride in 2 of 10 that did, and only from 450 °C. Of 28 that gave an oxide, another nitride or nothing, it wrongly grew the conductor in 11 (4 with that crowding), and nothing in 14. With O₂ or O₃ as the only co-reactant, all 12 processes of Co, Cu, Ni and W really gave oxides, but it gave the metal in 7. It was off by a mean 122 K (23% of the absolute temperature; +89 K with its sign) in 11 lowest reported temperatures of growth, most of all on the nitrides, against 79 K for guessing their median. In 11 temperatures of decomposition, many only bounds and none on Cu or Ni, it was off by 264 K (51%; +264 K), or 135 K (26%; +84 K) with graphite, against 66 K. Those figures count as 650 °C the 2 that didn't grow below that, and the 7 that didn't decompose (1 with graphite)."], "members": [{"member": "W((CH3)3CN)2(N(CH3)2)2", "note": "None up to 923 K in rev-vdW-DF2, r²SCAN+rVV10, optB88-vdW and RPBE. Any metal from the precursor by itself grows at this compound face's rates, though it would soon cover the face, so such growth may be false. The precursor's carbon has no sink in the model's main runs, so any that stays shuts the face, and limits the growth by assumption. A lack of deposition by the precursor alone, or a window's upper end, is therefore no sign that it's stable. In the other limit, if its carbon can also become graphite with no barrier, which may be too easy, the precursor alone first goes on depositing at 600 °C in rev-vdW-DF2. Near or below the simulated amounts of N* and Si*, DFT's layers rebuild the face or react, so their saturation is unsure, and a real face may go on reacting."}, {"member": "W(C6H6)2", "note": "None up to 923 K in rev-vdW-DF2, r²SCAN+rVV10, optB88-vdW and RPBE. The cycles already deposit from 923 K in rev-vdW-DF2 (solid SiC) and 923 K in optB88-vdW (solid SiC), and only the favouring of that solid keeps this from counting. How much of it would form wasn't calculated. The precursor's carbon has no sink in the model's main runs, so any that stays shuts the face, and limits the growth by assumption. A lack of deposition by the precursor alone, or a window's upper end, is therefore no sign that it's stable. In the other limit, if its carbon can also become graphite with no barrier, which may be too easy, the precursor alone first goes on depositing at 650 °C in rev-vdW-DF2. Near or below the simulated amounts of Si*, DFT's layers rebuild the face or react, so their saturation is unsure, and a real face may go on reacting."}, {"member": "W(CH3)6", "note": "None up to 923 K in rev-vdW-DF2, r²SCAN+rVV10, optB88-vdW and RPBE. The cycles already deposit from 548 K in rev-vdW-DF2 (solid SiC), 523 K in r²SCAN+rVV10 (solid C) and 573 K in optB88-vdW (solid SiC), and only the favouring of that solid keeps this from counting. How much of it would form wasn't calculated. Any metal from the precursor by itself grows at this compound face's rates, though it would soon cover the face, so such growth may be false. The precursor's carbon has no sink in the model's main runs, so any that stays shuts the face, and limits the growth by assumption. A lack of deposition by the precursor alone, or a window's upper end, is therefore no sign that it's stable. In the other limit, if its carbon can also become graphite with no barrier, which may be too easy, the precursor alone first goes on depositing at 275 °C in rev-vdW-DF2. Near or below the simulated amounts of CHC* and Si*, DFT's layers rebuild the face or react, so their saturation is unsure, and a real face may go on reacting."}, {"member": "W(CO)6", "note": "None up to 923 K in RPBE. With shared crowding, none. The cycles already deposit from 523 K in rev-vdW-DF2 (solid SiC), 548 K in r²SCAN+rVV10 (solid SiC) and 498 K in optB88-vdW (solid SiC), and only the favouring of that solid keeps this from counting. How much of it would form wasn't calculated. Any metal from the precursor by itself grows at this compound face's rates, though it would soon cover the face, so such growth may be false. The precursor's carbon has no sink in the model's main runs, so any that stays shuts the face, and limits the growth by assumption. A lack of deposition by the precursor alone, or a window's upper end, is therefore no sign that it's stable. In the other limit, if its carbon can also become graphite with no barrier, which may be too easy, the precursor alone first goes on depositing at 250 °C in rev-vdW-DF2. Near or below the simulated amounts of Si*, DFT's layers rebuild the face or react, so their saturation is unsure, and a real face may go on reacting.", "rev-vdW-DF2": 673.0, "r²SCAN+rVV10": 873.0, "optB88-vdW": 698.0}, {"member": "WBr5", "note": "None up to 923 K in RPBE. With shared crowding, 923 K. Any metal from the precursor by itself grows at this compound face's rates, though it would soon cover the face, so such growth may be false. That rate is an upper bound, and the pressure can be several powers of ten off, so any etching, onset or end of growth there is unsure. At 200 to 225 °C in rev-vdW-DF2 the face grows under a layer of WBr3*, whose volatility is assumed and whose size is rough, so that growth may be false. In rev-vdW-DF2 at 275 to 400 °C a dose converts or removes nearly all of the main solid in the one layer within reach, so with a deeper reach it might go on. Near or below the simulated amounts of Br* and Si*, DFT's layers rebuild the face or react, so their saturation is unsure, and a real face may go on reacting.", "rev-vdW-DF2": 473.0, "r²SCAN+rVV10": 598.0, "optB88-vdW": 523.0}, {"member": "WCl5", "note": "With shared crowding, 773 K. At 325 °C rev-vdW-DF2 favours solid WCl3 after WCl5, by 0.13 eV an atom. The model keeps such atoms on top, for another dose to remove, so a real film may be less pure, or that solid. That rate is an upper bound, and the pressure can be several powers of ten off, so any etching, onset or end of growth there is unsure. At 250 °C in rev-vdW-DF2 the cycles don't settle, but swing, and their mean is given. Such swings need the model's uniform layer, and may not be real. In rev-vdW-DF2 at 250 to 400 °C a dose converts or removes nearly all of the main solid in the one layer within reach, so with a deeper reach it might go on. Near or below the simulated amounts of Cl* and Si*, DFT's layers rebuild the face or react, so their saturation is unsure, and a real face may go on reacting.", "rev-vdW-DF2": 523.0, "r²SCAN+rVV10": 623.0, "optB88-vdW": 523.0, "RPBE": 873.0}, {"member": "WCl6", "note": "None up to 923 K in RPBE. With shared crowding, none. At 325 °C rev-vdW-DF2 favours solid WCl3 after WCl6, by 0.14 eV an atom. The model keeps such atoms on top, for another dose to remove, so a real film may be less pure, or that solid. Up to 400 °C the film is etched as WCl5 in only some functionals (325 °C in RPBE), so that may be their error. Up to 400 °C the film is etched as WCl4 in only some functionals (350 to 400 °C in RPBE), so that may be their error. Whether the film grows up to 400 °C in rev-vdW-DF2 is reversed if a metal atom can join or leave the film with one halogen, as at a kink. In rev-vdW-DF2 at 225 to 400 °C a dose converts or removes nearly all of the main solid in the one layer within reach, so with a deeper reach it might go on. Near or below the simulated amounts of Cl* and Si*, DFT's layers rebuild the face or react, so their saturation is unsure, and a real face may go on reacting.", "rev-vdW-DF2": 523.0, "r²SCAN+rVV10": 673.0, "optB88-vdW": 548.0}, {"member": "WF6", "note": "With shared crowding, 623 K. In rev-vdW-DF2 at 325 to 400 °C a dose converts or removes nearly all of the main solid in the one layer within reach, so with a deeper reach it might go on. Near or below the simulated amounts of F* and Si*, DFT's layers rebuild the face or react, so their saturation is unsure, and a real face may go on reacting.", "rev-vdW-DF2": 523.0, "r²SCAN+rVV10": 598.0, "optB88-vdW": 548.0, "RPBE": 723.0}, {"member": "WO2Cl2", "note": "None up to 923 K in rev-vdW-DF2, r²SCAN+rVV10 and optB88-vdW. The cycles already deposit from 848 K in rev-vdW-DF2 (solid SiO2) and 848 K in optB88-vdW (solid SiO2), and only the favouring of that solid keeps this from counting. How much of it would form wasn't calculated. SiO leaves as fast as its vapour pressure in the model allows at 550 to 650 °C in rev-vdW-DF2; 550 to 650 °C in optB88-vdW; 425 to 500 °C in RPBE. That rate is an upper bound, and the pressure can be several powers of ten off, so any etching, onset or end of growth there is unsure. In rev-vdW-DF2 WO2Cl2's dose is over 10,000 times its vapour pressure at 50 °C, so it would probably just condense there. The model doesn't let it, so any growth there may be false. Near or below the simulated amounts of O* and Si*, DFT's layers rebuild the face or react, so their saturation is unsure, and a real face may go on reacting.", "RPBE": 923.0}, {"member": "WOCl4", "note": "None up to 923 K in rev-vdW-DF2, r²SCAN+rVV10 and optB88-vdW. The cycles already deposit from 848 K in rev-vdW-DF2 (solid SiO2), 848 K in optB88-vdW (solid SiO2) and 698 K in RPBE (solid SiO2), and only the favouring of that solid keeps this from counting. How much of it would form wasn't calculated. That rate is an upper bound, and the pressure can be several powers of ten off, so any etching, onset or end of growth there is unsure. Near or below the simulated amounts of O* and Si*, DFT's layers rebuild the face or react, so their saturation is unsure, and a real face may go on reacting.", "RPBE": 873.0}, {"member": "WOF4", "note": "None up to 923 K in r²SCAN+rVV10 and RPBE. With shared crowding, 873 K. The cycles already deposit from 848 K in rev-vdW-DF2 (solid SiO2) and 848 K in optB88-vdW (solid SiO2), and only the favouring of that solid keeps this from counting. How much of it would form wasn't calculated. SiO leaves as fast as its vapour pressure in the model allows at 550 to 600 °C in rev-vdW-DF2; 550 to 650 °C in optB88-vdW. That rate is an upper bound, and the pressure can be several powers of ten off, so any etching, onset or end of growth there is unsure. Near or below the simulated amounts of F*, O* and Si*, DFT's layers rebuild the face or react, so their saturation is unsure, and a real face may go on reacting.", "rev-vdW-DF2": 898.0, "optB88-vdW": 923.0}], "agreement": {"margin": 25.0, "all methods but RPBE": {"on_each_member's_sign": {"agree": 6, "disagree": 0}, "on_each_pair's_order": {"agree": 9, "disagree": 0, "too_close_to_tell": 6}}, "all methods": {"on_each_member's_sign": {"agree": 6, "disagree": 0}, "on_each_pair's_order": {"agree": 9, "disagree": 0, "too_close_to_tell": 6}}, "optB88-vdW against rev-vdW-DF2": {"on_each_member's_sign": {"agree": 6, "disagree": 0}, "on_each_pair's_order": {"agree": 9, "disagree": 0, "too_close_to_tell": 6}, "mean_difference": 25.0, "mean_absolute_difference_as_percent_of_the_mean_size": 4.2, "mean_absolute_difference_in_changes_between_members_as_percent_of_their_mean_size": 9.7}, "r²SCAN+rVV10 against rev-vdW-DF2": {"on_each_member's_sign": {"agree": 5, "disagree": 0}, "on_each_pair's_order": {"agree": 5, "disagree": 0, "too_close_to_tell": 5}, "mean_difference": 130.0, "mean_absolute_difference_as_percent_of_the_mean_size": 23.9, "mean_absolute_difference_in_changes_between_members_as_percent_of_their_mean_size": 75.0}, "RPBE against rev-vdW-DF2": {"on_each_member's_sign": {"agree": 2, "disagree": 0}, "on_each_pair's_order": {"agree": 0, "disagree": 0, "too_close_to_tell": 1}, "mean_difference": 275.0, "mean_absolute_difference_as_percent_of_the_mean_size": 52.6, "mean_absolute_difference_in_changes_between_members_as_percent_of_their_mean_size": null}}}, {"quantity": "the lowest temperature at which the precursor by itself goes on depositing its metal, or a carbide, nitride, oxide or phosphide of it, in K", "methods_and_checks": ["Our own mean-field simulations of thermal ALD on one face of the film, every 25 °C from 50 to 650 °C, with rate constants from plane-wave DFT: rev-vdW-DF2's structures and vibrations, and each functional's single points. The model has only the film's own surface and buries free carbon only where a quantity says so, so it can miss the decomposition that ends a real window. It assumes that by-products never return, so that an uphill cycle can run, that a dose of Si or B limits itself, and that just one layer of a compound film can react in a cycle, and mixes freely. It also assumes that H and a co-reactant's own species don't crowd the precursor's, though in DFT's layers they do. Many windows rest on that, so a note gives rev-vdW-DF2's value with shared crowding where it differs. Each cycle has its own list of steps, whose choice can change a carbon-bearing precursor's growth hundreds of times, and decide whether there is any. A full layer can jam, since a step's products need their whole size in it, which can give a false lack of growth. Growth can be very sensitive to those sizes: making one residue 7% smaller cut one cycle's a hundredfold, and giving fragments that differ only in H their own sizes, in place of one, moved some onsets by over 200 K, in several functionals alike. Growth counts as the film's where it's near its composition, the precursor doesn't go on depositing with its residues, and no one foreign solid stays favoured, with over one atom a nm² of its foreign elements on the face, through all the doses (in unlimited growth, the precursor's) of the last cycle, or of most of the last ones where they swing. One usually is after some dose, so a real film may be impure. Growth doesn't count as self-limited where a longer dose of the precursor, or of a co-reactant with Al or Zn, was found to raise the deposit steeply, to several layers. All four functionals put every checked deposition from a halide, a carbonyl or RuO4 too far uphill, by about half of its enthalpy's mean size, so a lack of growth, or etching, may be false even where they agree. This model missed our pass mark against published processes (70% of each outcome right, and temperatures within 50 K, better than guessing their median and 75% in order). So did an earlier version, whose cases guided its changes. It ran at its own doses, on flat faces, and is fitted to no case, but wasn't built blind to any. Growth counted, self-limited or not, at any temperature that the paper tried, unless one foreign solid stayed favoured. The figures are rev-vdW-DF2's. Its new cases are too few for a pass. Of 6 processes that grew the metal, it grew it in 3, but all of those are just old cases with one more dose. In 6 that grew an oxide or a nitride, it grew no metal, but nothing else either. For 7 precursors, its temperatures of decomposition were a mean 219 K from the published ones (42% of the absolute temperature; +162 K with its sign), or 120 K (23%; +40 K) if their carbon can become graphite, against 85 K for guessing their median. Many of the published ones are only upper bounds, and one is disputed. On the old cases, which are no test of the changes, it grew the metal in 19 of the 24 that did (RPBE in 4, and rev-vdW-DF2 in 2 if every adsorbate crowds every other), and wrongly in 3 of the 11 that didn't. It was off by 78 K (16%; +58 K) in 18 lowest reported temperatures of growth, against 47 K for guessing, and by 267 K (50%; +255 K) in 8 of decomposition, or 126 K (24%; +37 K) with graphite, against 86 K. Temperatures outside 50 to 650 °C count as those ends, and without graphite 9 of the 15 precursors didn't decompose below 650 °C. Most of the processes that grew the metal burn the ligands of Ru, Rh or Ir, and none confirms the model's growth from a chloride, or of a silicide or an aluminide. The model also missed our pass mark on published processes for Co, Cu, Ni, Pt, W and four nitrides, with no silicide or aluminide among them. They were listed beforehand, but the model was then changed after runs on closely related cycles, and a few weren't calculated. In rev-vdW-DF2 it grew the metal in 13 of 15 that did (7 if every adsorbate crowds every other, and 4 in RPBE), though two of those were only a Cu precursor's own decomposition. The count stayed at 13 until more of nitrogen's steps were added, which made it 14, but that came after these results had been seen, so the gain is no test. It grew the metal in just 2 of 12 more that had been set aside as poorer tests. It grew a conducting nitride in 2 of 10 that did, and only from 450 °C. Of 28 that gave an oxide, another nitride or nothing, it wrongly grew the conductor in 11 (4 with that crowding), and nothing in 14. With O₂ or O₃ as the only co-reactant, all 12 processes of Co, Cu, Ni and W really gave oxides, but it gave the metal in 7. It was off by a mean 122 K (23% of the absolute temperature; +89 K with its sign) in 11 lowest reported temperatures of growth, most of all on the nitrides, against 79 K for guessing their median. In 11 temperatures of decomposition, many only bounds and none on Cu or Ni, it was off by 264 K (51%; +264 K), or 135 K (26%; +84 K) with graphite, against 66 K. Those figures count as 650 °C the 2 that didn't grow below that, and the 7 that didn't decompose (1 with graphite)."], "members": [{"member": "W((CH3)3CN)2(N(CH3)2)2", "note": "No temperature can be given in RPBE. Any metal from the precursor by itself grows at this compound face's rates, though it would soon cover the face, so such growth may be false. The precursor's carbon has no sink in the model's main runs, so any that stays shuts the face, and limits the growth by assumption. A lack of deposition by the precursor alone, or a window's upper end, is therefore no sign that it's stable. In the other limit, if its carbon can also become graphite with no barrier, which may be too easy, the precursor alone first goes on depositing at 600 °C in rev-vdW-DF2. Near or below the simulated amounts of N*, DFT's layers rebuild the face or react, so their saturation is unsure, and a real face may go on reacting.", "rev-vdW-DF2": 873.0, "r²SCAN+rVV10": 873.0, "optB88-vdW": 873.0}, {"member": "W(C6H6)2", "note": "No temperature can be given in rev-vdW-DF2, r²SCAN+rVV10, optB88-vdW and RPBE. The precursor's carbon has no sink in the model's main runs, so any that stays shuts the face, and limits the growth by assumption. A lack of deposition by the precursor alone, or a window's upper end, is therefore no sign that it's stable. In the other limit, if its carbon can also become graphite with no barrier, which may be too easy, the precursor alone first goes on depositing at 650 °C in rev-vdW-DF2."}, {"member": "W(CH3)6", "note": "No temperature can be given in RPBE. With shared crowding, 573 K. Any metal from the precursor by itself grows at this compound face's rates, though it would soon cover the face, so such growth may be false. The precursor's carbon has no sink in the model's main runs, so any that stays shuts the face, and limits the growth by assumption. A lack of deposition by the precursor alone, or a window's upper end, is therefore no sign that it's stable. In the other limit, if its carbon can also become graphite with no barrier, which may be too easy, the precursor alone first goes on depositing at 275 °C in rev-vdW-DF2. Near or below the simulated amounts of CHC*, DFT's layers rebuild the face or react, so their saturation is unsure, and a real face may go on reacting.", "rev-vdW-DF2": 548.0, "r²SCAN+rVV10": 523.0, "optB88-vdW": 573.0}, {"member": "W(CO)6", "note": "No temperature can be given in RPBE. Any metal from the precursor by itself grows at this compound face's rates, though it would soon cover the face, so such growth may be false. The precursor's carbon has no sink in the model's main runs, so any that stays shuts the face, and limits the growth by assumption. A lack of deposition by the precursor alone, or a window's upper end, is therefore no sign that it's stable. In the other limit, if its carbon can also become graphite with no barrier, which may be too easy, the precursor alone first goes on depositing at 250 °C in rev-vdW-DF2.", "rev-vdW-DF2": 523.0, "r²SCAN+rVV10": 573.0, "optB88-vdW": 523.0}, {"member": "WBr5", "note": "None up to 923 K in r²SCAN+rVV10 and optB88-vdW. Any metal from the precursor by itself grows at this compound face's rates, though it would soon cover the face, so such growth may be false. That rate is an upper bound, and the pressure can be several powers of ten off, so any etching, onset or end of growth there is unsure. Near or below the simulated amounts of Br*, DFT's layers rebuild the face or react, so their saturation is unsure, and a real face may go on reacting.", "rev-vdW-DF2": 923.0, "RPBE": 623.0}, {"member": "WCl5", "note": "None up to 923 K in rev-vdW-DF2, r²SCAN+rVV10, optB88-vdW and RPBE. WCl4 leaves as fast as its vapour pressure in the model allows at 125 °C in rev-vdW-DF2; 75 °C in r²SCAN+rVV10. That rate is an upper bound, and the pressure can be several powers of ten off, so any etching, onset or end of growth there is unsure. Near or below the simulated amounts of Cl*, DFT's layers rebuild the face or react, so their saturation is unsure, and a real face may go on reacting."}, {"member": "WCl6", "note": "None up to 923 K in rev-vdW-DF2, r²SCAN+rVV10, optB88-vdW and RPBE. Near or below the simulated amounts of Cl*, DFT's layers rebuild the face or react, so their saturation is unsure, and a real face may go on reacting."}, {"member": "WF6", "note": "None up to 923 K in rev-vdW-DF2, r²SCAN+rVV10, optB88-vdW and RPBE. Near or below the simulated amounts of F*, DFT's layers rebuild the face or react, so their saturation is unsure, and a real face may go on reacting."}, {"member": "WO2Cl2", "note": "None up to 923 K in rev-vdW-DF2, r²SCAN+rVV10, optB88-vdW and RPBE. SiO leaves as fast as its vapour pressure in the model allows at 550 °C in rev-vdW-DF2; 425 °C in RPBE. That rate is an upper bound, and the pressure can be several powers of ten off, so any etching, onset or end of growth there is unsure. In rev-vdW-DF2 WO2Cl2's dose is over 10,000 times its vapour pressure at 50 °C, so it would probably just condense there. The model doesn't let it, so any growth there may be false. Near or below the simulated amounts of O*, DFT's layers rebuild the face or react, so their saturation is unsure, and a real face may go on reacting."}, {"member": "WOCl4", "note": "None up to 923 K in rev-vdW-DF2, r²SCAN+rVV10, optB88-vdW and RPBE. That rate is an upper bound, and the pressure can be several powers of ten off, so any etching, onset or end of growth there is unsure. Near or below the simulated amounts of O*, DFT's layers rebuild the face or react, so their saturation is unsure, and a real face may go on reacting."}, {"member": "WOF4", "note": "None up to 923 K in rev-vdW-DF2, r²SCAN+rVV10, optB88-vdW and RPBE. Near or below the simulated amounts of F* and O*, DFT's layers rebuild the face or react, so their saturation is unsure, and a real face may go on reacting."}], "agreement": {"margin": 25.0, "all methods but RPBE": {"on_each_member's_sign": {"agree": 3, "disagree": 0}, "on_each_pair's_order": {"agree": 2, "disagree": 1}}, "all methods": {"on_each_member's_sign": {"agree": 4, "disagree": 0}, "on_each_pair's_order": {"agree": 2, "disagree": 1}}, "r²SCAN+rVV10 against rev-vdW-DF2": {"on_each_member's_sign": {"agree": 3, "disagree": 0}, "on_each_pair's_order": {"agree": 2, "disagree": 0, "too_close_to_tell": 1}, "mean_difference": 8.33, "mean_absolute_difference_as_percent_of_the_mean_size": 3.9, "mean_absolute_difference_in_changes_between_members_as_percent_of_their_mean_size": 21.4}, "optB88-vdW against rev-vdW-DF2": {"on_each_member's_sign": {"agree": 3, "disagree": 0}, "on_each_pair's_order": {"agree": 2, "disagree": 0, "too_close_to_tell": 1}, "mean_difference": 8.33, "mean_absolute_difference_as_percent_of_the_mean_size": 1.3, "mean_absolute_difference_in_changes_between_members_as_percent_of_their_mean_size": 7.1}}}, {"quantity": "the lowest temperature at which one dose of the precursor by itself leaves a C atom a nm² in broken ligands, in K", "methods_and_checks": ["Our own mean-field simulations of thermal ALD on one face of the film, every 25 °C from 50 to 650 °C, with rate constants from plane-wave DFT: rev-vdW-DF2's structures and vibrations, and each functional's single points. The model has only the film's own surface and buries free carbon only where a quantity says so, so it can miss the decomposition that ends a real window. It assumes that by-products never return, so that an uphill cycle can run, that a dose of Si or B limits itself, and that just one layer of a compound film can react in a cycle, and mixes freely. It also assumes that H and a co-reactant's own species don't crowd the precursor's, though in DFT's layers they do. Many windows rest on that, so a note gives rev-vdW-DF2's value with shared crowding where it differs. Each cycle has its own list of steps, whose choice can change a carbon-bearing precursor's growth hundreds of times, and decide whether there is any. A full layer can jam, since a step's products need their whole size in it, which can give a false lack of growth. Growth can be very sensitive to those sizes: making one residue 7% smaller cut one cycle's a hundredfold, and giving fragments that differ only in H their own sizes, in place of one, moved some onsets by over 200 K, in several functionals alike. Growth counts as the film's where it's near its composition, the precursor doesn't go on depositing with its residues, and no one foreign solid stays favoured, with over one atom a nm² of its foreign elements on the face, through all the doses (in unlimited growth, the precursor's) of the last cycle, or of most of the last ones where they swing. One usually is after some dose, so a real film may be impure. Growth doesn't count as self-limited where a longer dose of the precursor, or of a co-reactant with Al or Zn, was found to raise the deposit steeply, to several layers. All four functionals put every checked deposition from a halide, a carbonyl or RuO4 too far uphill, by about half of its enthalpy's mean size, so a lack of growth, or etching, may be false even where they agree. This model missed our pass mark against published processes (70% of each outcome right, and temperatures within 50 K, better than guessing their median and 75% in order). So did an earlier version, whose cases guided its changes. It ran at its own doses, on flat faces, and is fitted to no case, but wasn't built blind to any. Growth counted, self-limited or not, at any temperature that the paper tried, unless one foreign solid stayed favoured. The figures are rev-vdW-DF2's. Its new cases are too few for a pass. Of 6 processes that grew the metal, it grew it in 3, but all of those are just old cases with one more dose. In 6 that grew an oxide or a nitride, it grew no metal, but nothing else either. For 7 precursors, its temperatures of decomposition were a mean 219 K from the published ones (42% of the absolute temperature; +162 K with its sign), or 120 K (23%; +40 K) if their carbon can become graphite, against 85 K for guessing their median. Many of the published ones are only upper bounds, and one is disputed. On the old cases, which are no test of the changes, it grew the metal in 19 of the 24 that did (RPBE in 4, and rev-vdW-DF2 in 2 if every adsorbate crowds every other), and wrongly in 3 of the 11 that didn't. It was off by 78 K (16%; +58 K) in 18 lowest reported temperatures of growth, against 47 K for guessing, and by 267 K (50%; +255 K) in 8 of decomposition, or 126 K (24%; +37 K) with graphite, against 86 K. Temperatures outside 50 to 650 °C count as those ends, and without graphite 9 of the 15 precursors didn't decompose below 650 °C. Most of the processes that grew the metal burn the ligands of Ru, Rh or Ir, and none confirms the model's growth from a chloride, or of a silicide or an aluminide. The model also missed our pass mark on published processes for Co, Cu, Ni, Pt, W and four nitrides, with no silicide or aluminide among them. They were listed beforehand, but the model was then changed after runs on closely related cycles, and a few weren't calculated. In rev-vdW-DF2 it grew the metal in 13 of 15 that did (7 if every adsorbate crowds every other, and 4 in RPBE), though two of those were only a Cu precursor's own decomposition. The count stayed at 13 until more of nitrogen's steps were added, which made it 14, but that came after these results had been seen, so the gain is no test. It grew the metal in just 2 of 12 more that had been set aside as poorer tests. It grew a conducting nitride in 2 of 10 that did, and only from 450 °C. Of 28 that gave an oxide, another nitride or nothing, it wrongly grew the conductor in 11 (4 with that crowding), and nothing in 14. With O₂ or O₃ as the only co-reactant, all 12 processes of Co, Cu, Ni and W really gave oxides, but it gave the metal in 7. It was off by a mean 122 K (23% of the absolute temperature; +89 K with its sign) in 11 lowest reported temperatures of growth, most of all on the nitrides, against 79 K for guessing their median. In 11 temperatures of decomposition, many only bounds and none on Cu or Ni, it was off by 264 K (51%; +264 K), or 135 K (26%; +84 K) with graphite, against 66 K. Those figures count as 650 °C the 2 that didn't grow below that, and the 7 that didn't decompose (1 with graphite)."], "members": [{"member": "W((CH3)3CN)2(N(CH3)2)2", "note": "None up to 923 K in RPBE. Perhaps lower in optB88-vdW. With shared crowding, 473 K. Any metal from the precursor by itself grows at this compound face's rates, though it would soon cover the face, so such growth may be false. The precursor's carbon has no sink in the model's main runs, so any that stays shuts the face, and limits the growth by assumption. A lack of deposition by the precursor alone, or a window's upper end, is therefore no sign that it's stable. In the other limit, if its carbon can also become graphite with no barrier, which may be too easy, the precursor alone first goes on depositing at 600 °C in rev-vdW-DF2. Near or below the simulated amounts of N*, DFT's layers rebuild the face or react, so their saturation is unsure, and a real face may go on reacting.", "rev-vdW-DF2": 498.0, "r²SCAN+rVV10": 423.0, "optB88-vdW": 323.0}, {"member": "W(C6H6)2", "note": "None up to 923 K in RPBE. Perhaps lower in rev-vdW-DF2, r²SCAN+rVV10 and optB88-vdW. The precursor's carbon has no sink in the model's main runs, so any that stays shuts the face, and limits the growth by assumption. A lack of deposition by the precursor alone, or a window's upper end, is therefore no sign that it's stable. In the other limit, if its carbon can also become graphite with no barrier, which may be too easy, the precursor alone first goes on depositing at 650 °C in rev-vdW-DF2.", "rev-vdW-DF2": 323.0, "r²SCAN+rVV10": 323.0, "optB88-vdW": 323.0}, {"member": "W(CH3)6", "note": "None up to 923 K in RPBE. With shared crowding, 673 K. Any metal from the precursor by itself grows at this compound face's rates, though it would soon cover the face, so such growth may be false. The precursor's carbon has no sink in the model's main runs, so any that stays shuts the face, and limits the growth by assumption. A lack of deposition by the precursor alone, or a window's upper end, is therefore no sign that it's stable. In the other limit, if its carbon can also become graphite with no barrier, which may be too easy, the precursor alone first goes on depositing at 275 °C in rev-vdW-DF2. Near or below the simulated amounts of CHC*, DFT's layers rebuild the face or react, so their saturation is unsure, and a real face may go on reacting.", "rev-vdW-DF2": 473.0, "r²SCAN+rVV10": 473.0, "optB88-vdW": 498.0}, {"member": "W(CO)6", "note": "None up to 923 K in rev-vdW-DF2, r²SCAN+rVV10, optB88-vdW and RPBE. Any metal from the precursor by itself grows at this compound face's rates, though it would soon cover the face, so such growth may be false. The precursor's carbon has no sink in the model's main runs, so any that stays shuts the face, and limits the growth by assumption. A lack of deposition by the precursor alone, or a window's upper end, is therefore no sign that it's stable. In the other limit, if its carbon can also become graphite with no barrier, which may be too easy, the precursor alone first goes on depositing at 250 °C in rev-vdW-DF2."}], "agreement": {"margin": 25.0, "all methods": {"on_each_member's_sign": {"agree": 3, "disagree": 0}, "on_each_pair's_order": {"agree": 1, "disagree": 0, "too_close_to_tell": 2}}, "r²SCAN+rVV10 against rev-vdW-DF2": {"on_each_member's_sign": {"agree": 3, "disagree": 0}, "on_each_pair's_order": {"agree": 2, "disagree": 0, "too_close_to_tell": 1}, "mean_difference": -25.0, "mean_absolute_difference_as_percent_of_the_mean_size": 5.8, "mean_absolute_difference_in_changes_between_members_as_percent_of_their_mean_size": 42.9}, "optB88-vdW against rev-vdW-DF2": {"on_each_member's_sign": {"agree": 3, "disagree": 0}, "on_each_pair's_order": {"agree": 1, "disagree": 0, "too_close_to_tell": 2}, "mean_difference": -50.0, "mean_absolute_difference_as_percent_of_the_mean_size": 15.5, "mean_absolute_difference_in_changes_between_members_as_percent_of_their_mean_size": 114.3}}}, {"quantity": "the lowest temperature at which the precursor by itself goes on depositing if its carbon can also become graphite with no barrier, in K", "methods_and_checks": ["Our own mean-field simulations of thermal ALD on one face of the film, every 25 °C from 50 to 650 °C, with rate constants from plane-wave DFT: rev-vdW-DF2's structures and vibrations, and each functional's single points. The model has only the film's own surface and buries free carbon only where a quantity says so, so it can miss the decomposition that ends a real window. It assumes that by-products never return, so that an uphill cycle can run, that a dose of Si or B limits itself, and that just one layer of a compound film can react in a cycle, and mixes freely. It also assumes that H and a co-reactant's own species don't crowd the precursor's, though in DFT's layers they do. Many windows rest on that, so a note gives rev-vdW-DF2's value with shared crowding where it differs. Each cycle has its own list of steps, whose choice can change a carbon-bearing precursor's growth hundreds of times, and decide whether there is any. A full layer can jam, since a step's products need their whole size in it, which can give a false lack of growth. Growth can be very sensitive to those sizes: making one residue 7% smaller cut one cycle's a hundredfold, and giving fragments that differ only in H their own sizes, in place of one, moved some onsets by over 200 K, in several functionals alike. Growth counts as the film's where it's near its composition, the precursor doesn't go on depositing with its residues, and no one foreign solid stays favoured, with over one atom a nm² of its foreign elements on the face, through all the doses (in unlimited growth, the precursor's) of the last cycle, or of most of the last ones where they swing. One usually is after some dose, so a real film may be impure. Growth doesn't count as self-limited where a longer dose of the precursor, or of a co-reactant with Al or Zn, was found to raise the deposit steeply, to several layers. All four functionals put every checked deposition from a halide, a carbonyl or RuO4 too far uphill, by about half of its enthalpy's mean size, so a lack of growth, or etching, may be false even where they agree. This model missed our pass mark against published processes (70% of each outcome right, and temperatures within 50 K, better than guessing their median and 75% in order). So did an earlier version, whose cases guided its changes. It ran at its own doses, on flat faces, and is fitted to no case, but wasn't built blind to any. Growth counted, self-limited or not, at any temperature that the paper tried, unless one foreign solid stayed favoured. The figures are rev-vdW-DF2's. Its new cases are too few for a pass. Of 6 processes that grew the metal, it grew it in 3, but all of those are just old cases with one more dose. In 6 that grew an oxide or a nitride, it grew no metal, but nothing else either. For 7 precursors, its temperatures of decomposition were a mean 219 K from the published ones (42% of the absolute temperature; +162 K with its sign), or 120 K (23%; +40 K) if their carbon can become graphite, against 85 K for guessing their median. Many of the published ones are only upper bounds, and one is disputed. On the old cases, which are no test of the changes, it grew the metal in 19 of the 24 that did (RPBE in 4, and rev-vdW-DF2 in 2 if every adsorbate crowds every other), and wrongly in 3 of the 11 that didn't. It was off by 78 K (16%; +58 K) in 18 lowest reported temperatures of growth, against 47 K for guessing, and by 267 K (50%; +255 K) in 8 of decomposition, or 126 K (24%; +37 K) with graphite, against 86 K. Temperatures outside 50 to 650 °C count as those ends, and without graphite 9 of the 15 precursors didn't decompose below 650 °C. Most of the processes that grew the metal burn the ligands of Ru, Rh or Ir, and none confirms the model's growth from a chloride, or of a silicide or an aluminide. The model also missed our pass mark on published processes for Co, Cu, Ni, Pt, W and four nitrides, with no silicide or aluminide among them. They were listed beforehand, but the model was then changed after runs on closely related cycles, and a few weren't calculated. In rev-vdW-DF2 it grew the metal in 13 of 15 that did (7 if every adsorbate crowds every other, and 4 in RPBE), though two of those were only a Cu precursor's own decomposition. The count stayed at 13 until more of nitrogen's steps were added, which made it 14, but that came after these results had been seen, so the gain is no test. It grew the metal in just 2 of 12 more that had been set aside as poorer tests. It grew a conducting nitride in 2 of 10 that did, and only from 450 °C. Of 28 that gave an oxide, another nitride or nothing, it wrongly grew the conductor in 11 (4 with that crowding), and nothing in 14. With O₂ or O₃ as the only co-reactant, all 12 processes of Co, Cu, Ni and W really gave oxides, but it gave the metal in 7. It was off by a mean 122 K (23% of the absolute temperature; +89 K with its sign) in 11 lowest reported temperatures of growth, most of all on the nitrides, against 79 K for guessing their median. In 11 temperatures of decomposition, many only bounds and none on Cu or Ni, it was off by 264 K (51%; +264 K), or 135 K (26%; +84 K) with graphite, against 66 K. Those figures count as 650 °C the 2 that didn't grow below that, and the 7 that didn't decompose (1 with graphite)."], "members": [{"member": "W((CH3)3CN)2(N(CH3)2)2", "note": "No temperature can be given in RPBE. Any metal from the precursor by itself grows at this compound face's rates, though it would soon cover the face, so such growth may be false. The precursor's carbon has no sink in the model's main runs, so any that stays shuts the face, and limits the growth by assumption. A lack of deposition by the precursor alone, or a window's upper end, is therefore no sign that it's stable. In the other limit, if its carbon can also become graphite with no barrier, which may be too easy, the precursor alone first goes on depositing at 600 °C in rev-vdW-DF2. Near or below the simulated amounts of N*, DFT's layers rebuild the face or react, so their saturation is unsure, and a real face may go on reacting.", "rev-vdW-DF2": 873.0, "r²SCAN+rVV10": 873.0, "optB88-vdW": 873.0}, {"member": "W(C6H6)2", "note": "No temperature can be given in r²SCAN+rVV10, optB88-vdW and RPBE. The precursor's carbon has no sink in the model's main runs, so any that stays shuts the face, and limits the growth by assumption. A lack of deposition by the precursor alone, or a window's upper end, is therefore no sign that it's stable. In the other limit, if its carbon can also become graphite with no barrier, which may be too easy, the precursor alone first goes on depositing at 650 °C in rev-vdW-DF2.", "rev-vdW-DF2": 923.0}, {"member": "W(CH3)6", "note": "No temperature can be given in RPBE. With shared crowding, 573 K. Any metal from the precursor by itself grows at this compound face's rates, though it would soon cover the face, so such growth may be false. The precursor's carbon has no sink in the model's main runs, so any that stays shuts the face, and limits the growth by assumption. A lack of deposition by the precursor alone, or a window's upper end, is therefore no sign that it's stable. In the other limit, if its carbon can also become graphite with no barrier, which may be too easy, the precursor alone first goes on depositing at 275 °C in rev-vdW-DF2. Near or below the simulated amounts of CHC*, DFT's layers rebuild the face or react, so their saturation is unsure, and a real face may go on reacting.", "rev-vdW-DF2": 548.0, "r²SCAN+rVV10": 523.0, "optB88-vdW": 573.0}, {"member": "W(CO)6", "note": "No temperature can be given in RPBE. Any metal from the precursor by itself grows at this compound face's rates, though it would soon cover the face, so such growth may be false. The precursor's carbon has no sink in the model's main runs, so any that stays shuts the face, and limits the growth by assumption. A lack of deposition by the precursor alone, or a window's upper end, is therefore no sign that it's stable. In the other limit, if its carbon can also become graphite with no barrier, which may be too easy, the precursor alone first goes on depositing at 250 °C in rev-vdW-DF2.", "rev-vdW-DF2": 523.0, "r²SCAN+rVV10": 573.0, "optB88-vdW": 523.0}], "agreement": {"margin": 25.0, "all methods": {"on_each_member's_sign": {"agree": 3, "disagree": 0}, "on_each_pair's_order": {"agree": 2, "disagree": 1}}, "r²SCAN+rVV10 against rev-vdW-DF2": {"on_each_member's_sign": {"agree": 3, "disagree": 0}, "on_each_pair's_order": {"agree": 2, "disagree": 0, "too_close_to_tell": 1}, "mean_difference": 8.33, "mean_absolute_difference_as_percent_of_the_mean_size": 3.9, "mean_absolute_difference_in_changes_between_members_as_percent_of_their_mean_size": 21.4}, "optB88-vdW against rev-vdW-DF2": {"on_each_member's_sign": {"agree": 3, "disagree": 0}, "on_each_pair's_order": {"agree": 2, "disagree": 0, "too_close_to_tell": 1}, "mean_difference": 8.33, "mean_absolute_difference_as_percent_of_the_mean_size": 1.3, "mean_absolute_difference_in_changes_between_members_as_percent_of_their_mean_size": 7.1}}}, {"quantity": "the width of the film's window of self-limited growth up to 400 °C, in K (25 for each temperature in it)", "methods_and_checks": ["Our own mean-field simulations of thermal ALD on one face of the film, every 25 °C from 50 to 650 °C, with rate constants from plane-wave DFT: rev-vdW-DF2's structures and vibrations, and each functional's single points. The model has only the film's own surface and buries free carbon only where a quantity says so, so it can miss the decomposition that ends a real window. It assumes that by-products never return, so that an uphill cycle can run, that a dose of Si or B limits itself, and that just one layer of a compound film can react in a cycle, and mixes freely. It also assumes that H and a co-reactant's own species don't crowd the precursor's, though in DFT's layers they do. Many windows rest on that, so a note gives rev-vdW-DF2's value with shared crowding where it differs. Each cycle has its own list of steps, whose choice can change a carbon-bearing precursor's growth hundreds of times, and decide whether there is any. A full layer can jam, since a step's products need their whole size in it, which can give a false lack of growth. Growth can be very sensitive to those sizes: making one residue 7% smaller cut one cycle's a hundredfold, and giving fragments that differ only in H their own sizes, in place of one, moved some onsets by over 200 K, in several functionals alike. Growth counts as the film's where it's near its composition, the precursor doesn't go on depositing with its residues, and no one foreign solid stays favoured, with over one atom a nm² of its foreign elements on the face, through all the doses (in unlimited growth, the precursor's) of the last cycle, or of most of the last ones where they swing. One usually is after some dose, so a real film may be impure. Growth doesn't count as self-limited where a longer dose of the precursor, or of a co-reactant with Al or Zn, was found to raise the deposit steeply, to several layers. All four functionals put every checked deposition from a halide, a carbonyl or RuO4 too far uphill, by about half of its enthalpy's mean size, so a lack of growth, or etching, may be false even where they agree. This model missed our pass mark against published processes (70% of each outcome right, and temperatures within 50 K, better than guessing their median and 75% in order). So did an earlier version, whose cases guided its changes. It ran at its own doses, on flat faces, and is fitted to no case, but wasn't built blind to any. Growth counted, self-limited or not, at any temperature that the paper tried, unless one foreign solid stayed favoured. The figures are rev-vdW-DF2's. Its new cases are too few for a pass. Of 6 processes that grew the metal, it grew it in 3, but all of those are just old cases with one more dose. In 6 that grew an oxide or a nitride, it grew no metal, but nothing else either. For 7 precursors, its temperatures of decomposition were a mean 219 K from the published ones (42% of the absolute temperature; +162 K with its sign), or 120 K (23%; +40 K) if their carbon can become graphite, against 85 K for guessing their median. Many of the published ones are only upper bounds, and one is disputed. On the old cases, which are no test of the changes, it grew the metal in 19 of the 24 that did (RPBE in 4, and rev-vdW-DF2 in 2 if every adsorbate crowds every other), and wrongly in 3 of the 11 that didn't. It was off by 78 K (16%; +58 K) in 18 lowest reported temperatures of growth, against 47 K for guessing, and by 267 K (50%; +255 K) in 8 of decomposition, or 126 K (24%; +37 K) with graphite, against 86 K. Temperatures outside 50 to 650 °C count as those ends, and without graphite 9 of the 15 precursors didn't decompose below 650 °C. Most of the processes that grew the metal burn the ligands of Ru, Rh or Ir, and none confirms the model's growth from a chloride, or of a silicide or an aluminide. The model also missed our pass mark on published processes for Co, Cu, Ni, Pt, W and four nitrides, with no silicide or aluminide among them. They were listed beforehand, but the model was then changed after runs on closely related cycles, and a few weren't calculated. In rev-vdW-DF2 it grew the metal in 13 of 15 that did (7 if every adsorbate crowds every other, and 4 in RPBE), though two of those were only a Cu precursor's own decomposition. The count stayed at 13 until more of nitrogen's steps were added, which made it 14, but that came after these results had been seen, so the gain is no test. It grew the metal in just 2 of 12 more that had been set aside as poorer tests. It grew a conducting nitride in 2 of 10 that did, and only from 450 °C. Of 28 that gave an oxide, another nitride or nothing, it wrongly grew the conductor in 11 (4 with that crowding), and nothing in 14. With O₂ or O₃ as the only co-reactant, all 12 processes of Co, Cu, Ni and W really gave oxides, but it gave the metal in 7. It was off by a mean 122 K (23% of the absolute temperature; +89 K with its sign) in 11 lowest reported temperatures of growth, most of all on the nitrides, against 79 K for guessing their median. In 11 temperatures of decomposition, many only bounds and none on Cu or Ni, it was off by 264 K (51%; +264 K), or 135 K (26%; +84 K) with graphite, against 66 K. Those figures count as 650 °C the 2 that didn't grow below that, and the 7 that didn't decompose (1 with graphite)."], "members": [{"member": "W((CH3)3CN)2(N(CH3)2)2", "note": "Any metal from the precursor by itself grows at this compound face's rates, though it would soon cover the face, so such growth may be false. The precursor's carbon has no sink in the model's main runs, so any that stays shuts the face, and limits the growth by assumption. A lack of deposition by the precursor alone, or a window's upper end, is therefore no sign that it's stable. In the other limit, if its carbon can also become graphite with no barrier, which may be too easy, the precursor alone first goes on depositing at 600 °C in rev-vdW-DF2. Near or below the simulated amounts of N* and Si*, DFT's layers rebuild the face or react, so their saturation is unsure, and a real face may go on reacting.", "rev-vdW-DF2": 0.0, "r²SCAN+rVV10": 0.0, "optB88-vdW": 0.0, "RPBE": 0.0}, {"member": "W(C6H6)2", "note": "The precursor's carbon has no sink in the model's main runs, so any that stays shuts the face, and limits the growth by assumption. A lack of deposition by the precursor alone, or a window's upper end, is therefore no sign that it's stable. In the other limit, if its carbon can also become graphite with no barrier, which may be too easy, the precursor alone first goes on depositing at 650 °C in rev-vdW-DF2. Near or below the simulated amounts of Si*, DFT's layers rebuild the face or react, so their saturation is unsure, and a real face may go on reacting.", "rev-vdW-DF2": 0.0, "r²SCAN+rVV10": 0.0, "optB88-vdW": 0.0, "RPBE": 0.0}, {"member": "W(CH3)6", "note": "Any metal from the precursor by itself grows at this compound face's rates, though it would soon cover the face, so such growth may be false. The precursor's carbon has no sink in the model's main runs, so any that stays shuts the face, and limits the growth by assumption. A lack of deposition by the precursor alone, or a window's upper end, is therefore no sign that it's stable. In the other limit, if its carbon can also become graphite with no barrier, which may be too easy, the precursor alone first goes on depositing at 275 °C in rev-vdW-DF2. Near or below the simulated amounts of CHC* and Si*, DFT's layers rebuild the face or react, so their saturation is unsure, and a real face may go on reacting.", "rev-vdW-DF2": 0.0, "r²SCAN+rVV10": 0.0, "optB88-vdW": 0.0, "RPBE": 0.0}, {"member": "W(CO)6", "note": "Any metal from the precursor by itself grows at this compound face's rates, though it would soon cover the face, so such growth may be false. The precursor's carbon has no sink in the model's main runs, so any that stays shuts the face, and limits the growth by assumption. A lack of deposition by the precursor alone, or a window's upper end, is therefore no sign that it's stable. In the other limit, if its carbon can also become graphite with no barrier, which may be too easy, the precursor alone first goes on depositing at 250 °C in rev-vdW-DF2. Near or below the simulated amounts of Si*, DFT's layers rebuild the face or react, so their saturation is unsure, and a real face may go on reacting.", "rev-vdW-DF2": 0.0, "r²SCAN+rVV10": 0.0, "optB88-vdW": 0.0, "RPBE": 0.0}, {"member": "WBr5", "note": "With shared crowding, 0 K. Any metal from the precursor by itself grows at this compound face's rates, though it would soon cover the face, so such growth may be false. That rate is an upper bound, and the pressure can be several powers of ten off, so any etching, onset or end of growth there is unsure. At 200 to 225 °C in rev-vdW-DF2 the face grows under a layer of WBr3*, whose volatility is assumed and whose size is rough, so that growth may be false. In rev-vdW-DF2 at 275 to 400 °C a dose converts or removes nearly all of the main solid in the one layer within reach, so with a deeper reach it might go on. Near or below the simulated amounts of Br* and Si*, DFT's layers rebuild the face or react, so their saturation is unsure, and a real face may go on reacting.", "rev-vdW-DF2": 225.0, "RPBE": 0.0}, {"member": "WCl5", "note": "With shared crowding, 0 K. At 325 °C rev-vdW-DF2 favours solid WCl3 after WCl5, by 0.13 eV an atom. The model keeps such atoms on top, for another dose to remove, so a real film may be less pure, or that solid. That rate is an upper bound, and the pressure can be several powers of ten off, so any etching, onset or end of growth there is unsure. At 250 °C in rev-vdW-DF2 the cycles don't settle, but swing, and their mean is given. Such swings need the model's uniform layer, and may not be real. In rev-vdW-DF2 at 250 to 400 °C a dose converts or removes nearly all of the main solid in the one layer within reach, so with a deeper reach it might go on. Near or below the simulated amounts of Cl* and Si*, DFT's layers rebuild the face or react, so their saturation is unsure, and a real face may go on reacting.", "r²SCAN+rVV10": 75.0, "RPBE": 0.0}, {"member": "WCl6", "note": "With shared crowding, 0 K. At 325 °C rev-vdW-DF2 favours solid WCl3 after WCl6, by 0.14 eV an atom. The model keeps such atoms on top, for another dose to remove, so a real film may be less pure, or that solid. Up to 400 °C the film is etched as WCl5 in only some functionals (325 °C in RPBE), so that may be their error. Up to 400 °C the film is etched as WCl4 in only some functionals (350 to 400 °C in RPBE), so that may be their error. Whether the film grows up to 400 °C in rev-vdW-DF2 is reversed if a metal atom can join or leave the film with one halogen, as at a kink. In rev-vdW-DF2 at 225 to 400 °C a dose converts or removes nearly all of the main solid in the one layer within reach, so with a deeper reach it might go on. Near or below the simulated amounts of Cl* and Si*, DFT's layers rebuild the face or react, so their saturation is unsure, and a real face may go on reacting.", "r²SCAN+rVV10": 25.0, "RPBE": 0.0}, {"member": "WF6", "note": "With shared crowding, 50 K. In rev-vdW-DF2 at 325 to 400 °C a dose converts or removes nearly all of the main solid in the one layer within reach, so with a deeper reach it might go on. Near or below the simulated amounts of F* and Si*, DFT's layers rebuild the face or react, so their saturation is unsure, and a real face may go on reacting.", "RPBE": 0.0}, {"member": "WO2Cl2", "note": "SiO leaves as fast as its vapour pressure in the model allows at 550 to 650 °C in rev-vdW-DF2; 550 to 650 °C in optB88-vdW; 425 to 500 °C in RPBE. That rate is an upper bound, and the pressure can be several powers of ten off, so any etching, onset or end of growth there is unsure. In rev-vdW-DF2 WO2Cl2's dose is over 10,000 times its vapour pressure at 50 °C, so it would probably just condense there. The model doesn't let it, so any growth there may be false. Near or below the simulated amounts of O* and Si*, DFT's layers rebuild the face or react, so their saturation is unsure, and a real face may go on reacting.", "rev-vdW-DF2": 0.0, "r²SCAN+rVV10": 0.0, "optB88-vdW": 0.0, "RPBE": 0.0}, {"member": "WOCl4", "note": "That rate is an upper bound, and the pressure can be several powers of ten off, so any etching, onset or end of growth there is unsure. Near or below the simulated amounts of O* and Si*, DFT's layers rebuild the face or react, so their saturation is unsure, and a real face may go on reacting.", "rev-vdW-DF2": 0.0, "r²SCAN+rVV10": 0.0, "optB88-vdW": 0.0, "RPBE": 0.0}, {"member": "WOF4", "note": "SiO leaves as fast as its vapour pressure in the model allows at 550 to 600 °C in rev-vdW-DF2; 550 to 650 °C in optB88-vdW. That rate is an upper bound, and the pressure can be several powers of ten off, so any etching, onset or end of growth there is unsure. Near or below the simulated amounts of F*, O* and Si*, DFT's layers rebuild the face or react, so their saturation is unsure, and a real face may go on reacting.", "rev-vdW-DF2": 0.0, "r²SCAN+rVV10": 0.0, "optB88-vdW": 0.0, "RPBE": 0.0}]}]}